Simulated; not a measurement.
{"series": "Adsorption of the compounds M(NMe2)4 on GaN(0001), with OH on three in four of the top Ga atoms and H₂O on the rest", "what_changes": "the central atom M", "about": "These values are gathered from the members' own records, and the series may have further members that aren't given here. A pair of members is compared in the methods that have both. The methods disagree on it if two put it in opposite orders, each by more than any stated margin, and it's otherwise too close to tell if one is within that margin. Signs are counted likewise. A percentage is null where the mean size is within the margin. Agreement between methods doesn't show that they're right.", "quantities": [{"quantity": "adsorption energy, in eV", "methods_and_checks": ["Plane-wave PAW DFT, with one adsorbate in a periodic slab's cell. A learned potential proposed the poses, r²SCAN+rVV10 relaxed the best, and the other functionals took its lowest structure, which they relaxed again on metals and left as it was elsewhere, so another form may be lower in them. Each value is for the lowest structure found in which the adsorbate stays whole, counted from the clean slab and the free adsorbate, and is negative for binding. A member that reacted in every start, or in effect in its lowest structure, is missing. Reactions weren't searched for and no barrier was calculated, so a member with no remark on a lower product may be only metastable too. Members can also differ in their cell, as each one's coverage shows, and unlike surfaces in their slab's thickness and in how fully they're ended."], "members": [{"member": "Ti(NMe2)4", "note": "1.0 per nm²; hydrogen-bonded; counted from a metastable form of the clean slab; the search also met a lower product of a reaction, at -1.34 eV in r²SCAN+rVV10; its class is unchecked against measurements", "r²SCAN+rVV10": -0.81, "rev-vdW-DF2": -0.64, "RPBE-D3": -0.72, "HSE06-D3": -0.79, "ωB97M-V": -0.82}, {"member": "Zr(NMe2)4", "note": "1.0 per nm²; Zr bonded to the surface's O at 2.35 Å, hydrogen-bonded; counted from a metastable form of the clean slab; the search also met a lower product of a reaction, at -3.38 eV in r²SCAN+rVV10; its class is unchecked against measurements", "r²SCAN+rVV10": -1.27, "rev-vdW-DF2": -0.98, "RPBE-D3": -1.02, "HSE06-D3": -1.19, "ωB97M-V": -1.1}, {"member": "Sn(NMe2)4", "note": "1.0 per nm²; hydrogen-bonded; counted from a metastable form of the clean slab; its class is unchecked against measurements", "r²SCAN+rVV10": -1.01, "rev-vdW-DF2": -0.86, "RPBE-D3": -0.89, "HSE06-D3": -0.98, "ωB97M-V": -1.01}, {"member": "Hf(NMe2)4", "note": "1.0 per nm²; Hf bonded to the surface's O at 2.40 Å, hydrogen-bonded; counted from a metastable form of the clean slab; the search also met a lower product of a reaction, at -3.49 eV in r²SCAN+rVV10; its class is unchecked against measurements", "r²SCAN+rVV10": -1.17, "rev-vdW-DF2": -0.86, "RPBE-D3": -0.9, "HSE06-D3": -1.09, "ωB97M-V": -1.08}], "agreement": {"margin": 0.05, "all methods": {"on_each_member's_sign": {"agree": 4, "disagree": 0}, "on_each_pair's_order": {"agree": 4, "disagree": 0, "too_close_to_tell": 2}}, "rev-vdW-DF2 against r²SCAN+rVV10": {"on_each_member's_sign": {"agree": 4, "disagree": 0}, "on_each_pair's_order": {"agree": 5, "disagree": 0, "too_close_to_tell": 1}, "mean_difference": 0.23, "mean_absolute_difference_as_percent_of_the_mean_size": 21.6, "mean_absolute_difference_in_changes_between_members_as_percent_of_their_mean_size": 39.0}, "RPBE-D3 against r²SCAN+rVV10": {"on_each_member's_sign": {"agree": 4, "disagree": 0}, "on_each_pair's_order": {"agree": 5, "disagree": 0, "too_close_to_tell": 1}, "mean_difference": 0.182, "mean_absolute_difference_as_percent_of_the_mean_size": 17.1, "mean_absolute_difference_in_changes_between_members_as_percent_of_their_mean_size": 43.5}, "HSE06-D3 against r²SCAN+rVV10": {"on_each_member's_sign": {"agree": 4, "disagree": 0}, "on_each_pair's_order": {"agree": 6, "disagree": 0}, "mean_difference": 0.0525, "mean_absolute_difference_as_percent_of_the_mean_size": 4.9, "mean_absolute_difference_in_changes_between_members_as_percent_of_their_mean_size": 14.9}, "ωB97M-V against r²SCAN+rVV10": {"on_each_member's_sign": {"agree": 4, "disagree": 0}, "on_each_pair's_order": {"agree": 5, "disagree": 0, "too_close_to_tell": 1}, "mean_difference": 0.0625, "mean_absolute_difference_as_percent_of_the_mean_size": 6.3, "mean_absolute_difference_in_changes_between_members_as_percent_of_their_mean_size": 40.9}}}]}